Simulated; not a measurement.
{"formula": "Cs2AsS5", "space_group": "P-1", "property": "orbital make-up of the electronic states", "method": {"name": "r²SCAN+rVV10, with Löwdin's projections of the states", "program": "our DFT code", "known_error": "In our tests on 61 crystals, our DFT code and VASP agreed within 0.05 eV on a centre and 1 point on a share nine times in ten, but another choice of orbitals often changes a share by 10 to 60% of itself, and typically moves a centre by 0.1 eV, or by 0.3 for an early metal's d and 0.7 for a metal's p."}, "notes": ["Our DFT code projects the states on free atoms' orbitals, made orthogonal by Löwdin's method, and our own script averages over energy, so counts and shares are approximate.", "A shell's centre is the mean energy of the middle 80% of its filled states, over all its element's atoms, and its marks are the means around their 10% and 90% points. Its count includes its share of the bonds, so a formally empty shell has one too.", "Energies are from the valence-band top, and states are counted down to −17 eV. A shell may have gaps between its marks, so its centre is a mean and needn't be a level. Weight in a distant band can pull a mark far out, and the centre too.", "The shares of the highest filled and the lowest empty state are means over any states that are degenerate with them. Those within 0.3 eV can differ, since a flatter band nearby can outweigh that state.", "The rest of the states lies in shells that aren't named, such as most elements' outer s, or in no orbital, as between the atoms. Most metals' empty p shells aren't projected on, so their neighbours' counts and shares take in part of that weight.", "The empty d shell of Cs isn't projected on, so the other atoms' shares take in part of that weight.", "These states are calculated without spin–orbit coupling, which would split Cs 5p.", "The remaining notes are on the crystal's structure and ground state.", "The gap in r²SCAN+rVV10 is typically 20 to 30% too narrow, by our tests."], "structure": {"cell": {"a": 7.158, "b": 7.173, "c": 9.828, "alpha": 87.85, "beta": 88.15, "gamma": 86.97}, "sites": [["Cs", "2i", 0.1858, 0.3449, 0.3596], ["Cs", "2i", 0.2288, 0.7812, 0.9736], ["As", "2i", 0.2493, 0.2861, 0.7784], ["S", "2i", 0.0118, 0.1623, 0.7021], ["S", "2i", 0.2649, 0.2807, 0.9965], ["S", "2i", 0.3147, 0.539, 0.6722], ["S", "2i", 0.4149, 0.8987, 0.4554], ["S", "2i", 0.4893, 0.922, 0.2573]], "relaxed_in": "r²SCAN+rVV10", "starting_structure": "a guess, made by putting other elements into another crystal's structure, and relaxing or resizing it with learned potentials"}, "values": {"filled_shells": {"Cs 5p": {"electrons_per_atom": 6.0, "centre_eV": -7.51, "lower_mark_eV": -7.8, "upper_mark_eV": -7.1}, "As 4s": {"electrons_per_atom": 1.4, "centre_eV": -12.62, "lower_mark_eV": -15.5, "upper_mark_eV": -7.6}, "As 4p": {"electrons_per_atom": 2.8, "centre_eV": null, "lower_mark_eV": null, "upper_mark_eV": -2.9}, "S 3p": {"electrons_per_atom": 4.6, "centre_eV": -2.25, "lower_mark_eV": -6.7, "upper_mark_eV": -0.5}}, "shares_within_0.3_eV_of_the_valence_band_top_percent": {"S 3p": 94, "As 4p": 2, "As 4s": 1, "the rest": 4}, "shares_within_0.3_eV_of_the_conduction_band_bottom_percent": {"S 3p": 71, "As 4s": 12, "As 4p": 3, "the rest": 14}, "shares_of_the_highest_filled_state_percent": {"S 3p": 94, "As 4p": 2, "the rest": 4}, "shares_of_the_lowest_empty_state_percent": {"S 3p": 67, "As 4s": 17, "As 4p": 2, "the rest": 13}}, "ground_state": {"method": "r²SCAN+rVV10", "program": "our DFT code", "energy_above_hull_meV_per_atom": 0, "magnetic_order": "none"}, "notes_on_the_results": {"notes": ["Part of As 4p lies far down, among the s bands, which pull its lower mark down to −12.2 eV, and can pull its centre too, which comes out at −6.48 eV, so neither is given as a value.", "The highest energy at which Cs 5p holds most of the states is −7.12 eV, and the next band begins 1.05 eV above that."]}, "run_times": {"this_property": ["Our DFT code, r²SCAN+rVV10 single point with density of states (16 atoms, 48 k-points, 384-point k-mesh for the density of states): 94 s on 16 vCPUs (Intel Xeon)."]}}